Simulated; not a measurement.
{"formula": "YMgO(BO3)", "space_group": "Pnma", "property": "infrared spectrum", "method": {"name": "r²SCAN, from the harmonic vibrations at Γ and the Born charges", "program": "dft", "known_error": "In our tests of r²SCAN on 200 measured infrared and Raman lines of 41 crystals, half of the frequencies were within 1.6% and nine in ten within 7%, soft ones worst, but no intensity was compared with a measurement."}, "notes": ["By symmetry, the optical modes are 14Ag + 7B1g + 14B2g + 7B3g, seen in Raman spectra alone; 13B1u + 6B2u + 13B3u, seen in infrared spectra alone; and 7Au, seen in neither.", "Only a few kinds of bond are examined in naming a mode's motion, so it may also stretch others.", "The lines are at their harmonic, transverse frequencies. Stability away from Γ wasn't calculated. Intensities are areas, averaged over directions and for a mole of the formula as it's written. A relative one has the largest as 100, and is null where symmetry forbids the line. Brackets give the direction of the field that is absorbed. Only the main shares of the kinetic energy are given.", "The remaining notes are on the crystal's structure and ground state.", "The gap in r²SCAN is typically 20 to 30% too narrow, by our tests."], "structure": {"cell": {"a": 9.782, "b": 3.459, "c": 9.491}, "sites": [["Mg", "4c", 0.0884, 0.25, 0.1953], ["Y", "4c", 0.1203, 0.25, 0.5925], ["B", "4c", 0.1764, 0.25, 0.8821], ["O", "4c", 0.0104, 0.25, 0.386], ["O", "4c", 0.0404, 0.25, 0.8436], ["O", "4c", 0.2169, 0.25, 0.0224], ["O", "4c", 0.2732, 0.25, 0.7745]], "relaxed_in": "r²SCAN", "starting_structure": "a guess, made by putting other elements into a known structure and scaling its cell"}, "values": {"infrared_active_lines": 32, "strongest_line_cm-1": 1199, "its_intensity_km_per_mol": 1031, "total_intensity_km_per_mol": 5306, "highest_polar_longitudinal_frequency_cm-1": 1376, "lines": [{"frequency_cm-1": 57, "symmetry": "B2u (∥ b)", "relative_intensity": 18, "raman_active": false, "kinetic_energy": "O 65%, Mg 31%", "motion": "stretches Mg–O"}, {"frequency_cm-1": 60, "symmetry": "B3g", "relative_intensity": null, "raman_active": true, "kinetic_energy": "O 65%, Mg 26%", "motion": "stretches Mg–O"}, {"frequency_cm-1": 76, "symmetry": "B1g", "relative_intensity": null, "raman_active": true, "kinetic_energy": "O 58%, Mg 39%", "motion": "stretches Mg–O"}, {"frequency_cm-1": 77, "symmetry": "Au", "relative_intensity": null, "raman_active": false, "kinetic_energy": "O 62%, Mg 29%", "motion": "stretches Mg–O"}, {"frequency_cm-1": 88, "symmetry": "Au", "relative_intensity": null, "raman_active": false, "kinetic_energy": "Y 70%, O 20%"}, {"frequency_cm-1": 110, "symmetry": "Ag", "relative_intensity": null, "raman_active": true, "kinetic_energy": "Y 78%"}, {"frequency_cm-1": 111, "symmetry": "B1g", "relative_intensity": null, "raman_active": true, "kinetic_energy": "O 43%, Y 40%, Mg 16%"}, {"frequency_cm-1": 124, "symmetry": "B3u (∥ a)", "relative_intensity": 0, "raman_active": false, "kinetic_energy": "Y 54%, O 23%, Mg 21%"}, {"frequency_cm-1": 130, "symmetry": "B2g", "relative_intensity": null, "raman_active": true, "kinetic_energy": "Y 73%, Mg 15%"}, {"frequency_cm-1": 139, "symmetry": "B1u (∥ c)", "relative_intensity": 0, "raman_active": false, "kinetic_energy": "Y 75%, O 15%"}, {"frequency_cm-1": 139, "symmetry": "B3g", "relative_intensity": null, "raman_active": true, "kinetic_energy": "Y 47%, O 31%, Mg 22%"}, {"frequency_cm-1": 144, "symmetry": "Au", "relative_intensity": null, "raman_active": false, "kinetic_energy": "O 52%, Mg 39%"}, {"frequency_cm-1": 157, "symmetry": "B3g", "relative_intensity": null, "raman_active": true, "kinetic_energy": "Mg 40%, Y 36%, O 22%"}, {"frequency_cm-1": 168, "symmetry": "B2u (∥ b)", "relative_intensity": 2, "raman_active": false, "kinetic_energy": "Y 40%, Mg 35%, O 21%"}, {"frequency_cm-1": 171, "symmetry": "Ag", "relative_intensity": null, "raman_active": true, "kinetic_energy": "O 38%, Y 33%, Mg 21%"}, {"frequency_cm-1": 183, "symmetry": "B1g", "relative_intensity": null, "raman_active": true, "kinetic_energy": "Y 48%, Mg 34%, O 17%"}, {"frequency_cm-1": 199, "symmetry": "B3u (∥ a)", "relative_intensity": 4, "raman_active": false, "kinetic_energy": "O 46%, Y 31%"}, {"frequency_cm-1": 200, "symmetry": "B1u (∥ c)", "relative_intensity": 12, "raman_active": false, "kinetic_energy": "O 55%, Y 27%", "motion": "shifts BO₃ groups"}, {"frequency_cm-1": 201, "symmetry": "Ag", "relative_intensity": null, "raman_active": true, "kinetic_energy": "O 50%, Mg 24%"}, {"frequency_cm-1": 208, "symmetry": "Ag", "relative_intensity": null, "raman_active": true, "kinetic_energy": "Mg 49%, O 45%", "motion": "stretches Mg–O"}, {"frequency_cm-1": 214, "symmetry": "B3u (∥ a)", "relative_intensity": 5, "raman_active": false, "kinetic_energy": "Mg 41%, Y 31%, O 28%"}, {"frequency_cm-1": 226, "symmetry": "B2g", "relative_intensity": null, "raman_active": true, "kinetic_energy": "Y 43%, O 34%, Mg 19%"}, {"frequency_cm-1": 228, "symmetry": "Au", "relative_intensity": null, "raman_active": false, "kinetic_energy": "O 64%, Mg 22%", "motion": "shifts BO₃ groups"}, {"frequency_cm-1": 229, "symmetry": "B1u (∥ c)", "relative_intensity": 0, "raman_active": false, "kinetic_energy": "Mg 53%, O 25%, Y 17%"}, {"frequency_cm-1": 233, "symmetry": "B2u (∥ b)", "relative_intensity": 28, "raman_active": false, "kinetic_energy": "O 69%, Mg 20%", "motion": "stretches Mg–O"}, {"frequency_cm-1": 235, "symmetry": "B1g", "relative_intensity": null, "raman_active": true, "kinetic_energy": "O 82%", "motion": "shifts BO₃ groups"}, {"frequency_cm-1": 237, "symmetry": "B3g", "relative_intensity": null, "raman_active": true, "kinetic_energy": "O 76%", "motion": "stretches Mg–O"}, {"frequency_cm-1": 240, "symmetry": "B2g", "relative_intensity": null, "raman_active": true, "kinetic_energy": "O 59%, Y 34%"}, {"frequency_cm-1": 252, "symmetry": "B1g", "relative_intensity": null, "raman_active": true, "kinetic_energy": "O 84%", "motion": "turns BO₃ groups"}, {"frequency_cm-1": 256, "symmetry": "Au", "relative_intensity": null, "raman_active": false, "kinetic_energy": "O 89%", "motion": "turns BO₃ groups"}, {"frequency_cm-1": 261, "symmetry": "B3g", "relative_intensity": null, "raman_active": true, "kinetic_energy": "O 90%", "motion": "turns BO₃ groups"}, {"frequency_cm-1": 265, "symmetry": "B2u (∥ b)", "relative_intensity": 2, "raman_active": false, "kinetic_energy": "O 99%", "motion": "turns BO₃ groups"}, {"frequency_cm-1": 296, "symmetry": "Ag", "relative_intensity": null, "raman_active": true, "kinetic_energy": "O 67%, Mg 16%"}, {"frequency_cm-1": 298, "symmetry": "B2g", "relative_intensity": null, "raman_active": true, "kinetic_energy": "Mg 53%, O 36%"}, {"frequency_cm-1": 301, "symmetry": "B3u (∥ a)", "relative_intensity": 43, "raman_active": false, "kinetic_energy": "O 64%, Mg 26%"}, {"frequency_cm-1": 306, "symmetry": "B1u (∥ c)", "relative_intensity": 12, "raman_active": false, "kinetic_energy": "O 81%", "motion": "turns BO₃ groups"}, {"frequency_cm-1": 312, "symmetry": "B2g", "relative_intensity": null, "raman_active": true, "kinetic_energy": "O 53%, Mg 25%, B 15%", "motion": "shifts BO₃ groups"}, {"frequency_cm-1": 342, "symmetry": "B1u (∥ c)", "relative_intensity": 12, "raman_active": false, "kinetic_energy": "O 61%, Mg 20%"}, {"frequency_cm-1": 344, "symmetry": "Ag", "relative_intensity": null, "raman_active": true, "kinetic_energy": "Y 49%, O 38%"}, {"frequency_cm-1": 365, "symmetry": "B2g", "relative_intensity": null, "raman_active": true, "kinetic_energy": "O 54%, Mg 33%"}, {"frequency_cm-1": 369, "symmetry": "B3u (∥ a)", "relative_intensity": 4, "raman_active": false, "kinetic_energy": "O 85%"}, {"frequency_cm-1": 409, "symmetry": "B2g", "relative_intensity": null, "raman_active": true, "kinetic_energy": "O 49%, Mg 21%, Y 16%"}, {"frequency_cm-1": 413, "symmetry": "Ag", "relative_intensity": null, "raman_active": true, "kinetic_energy": "O 61%, Mg 37%"}, {"frequency_cm-1": 414, "symmetry": "B3u (∥ a)", "relative_intensity": 1, "raman_active": false, "kinetic_energy": "Mg 71%, O 15%"}, {"frequency_cm-1": 416, "symmetry": "B1u (∥ c)", "relative_intensity": 12, "raman_active": false, "kinetic_energy": "Mg 56%, O 37%", "motion": "stretches Mg–O"}, {"frequency_cm-1": 433, "symmetry": "Ag", "relative_intensity": null, "raman_active": true, "kinetic_energy": "O 65%, Mg 25%"}, {"frequency_cm-1": 452, "symmetry": "B2g", "relative_intensity": null, "raman_active": true, "kinetic_energy": "O 83%"}, {"frequency_cm-1": 474, "symmetry": "B2u (∥ b)", "relative_intensity": 46, "raman_active": false, "kinetic_energy": "O 91%"}, {"frequency_cm-1": 477, "symmetry": "Au", "relative_intensity": null, "raman_active": false, "kinetic_energy": "O 92%"}, {"frequency_cm-1": 492, "symmetry": "B3u (∥ a)", "relative_intensity": 26, "raman_active": false, "kinetic_energy": "O 86%"}, {"frequency_cm-1": 505, "symmetry": "B1u (∥ c)", "relative_intensity": 35, "raman_active": false, "kinetic_energy": "O 86%"}, {"frequency_cm-1": 514, "symmetry": "B1g", "relative_intensity": null, "raman_active": true, "kinetic_energy": "O 96%"}, {"frequency_cm-1": 515, "symmetry": "B3g", "relative_intensity": null, "raman_active": true, "kinetic_energy": "O 96%"}, {"frequency_cm-1": 551, "symmetry": "B3u (∥ a)", "relative_intensity": 7, "raman_active": false, "kinetic_energy": "O 83%", "motion": "stretches Mg–O"}, {"frequency_cm-1": 576, "symmetry": "B1u (∥ c)", "relative_intensity": 9, "raman_active": false, "kinetic_energy": "O 74%", "motion": "stretches Mg–O"}, {"frequency_cm-1": 591, "symmetry": "B2g", "relative_intensity": null, "raman_active": true, "kinetic_energy": "O 91%"}, {"frequency_cm-1": 592, "symmetry": "B3u (∥ a)", "relative_intensity": 0, "raman_active": false, "kinetic_energy": "O 93%", "motion": "bends BO₃ groups"}, {"frequency_cm-1": 593, "symmetry": "Ag", "relative_intensity": null, "raman_active": true, "kinetic_energy": "O 92%", "motion": "stretches Mg–O"}, {"frequency_cm-1": 610, "symmetry": "Ag", "relative_intensity": null, "raman_active": true, "kinetic_energy": "O 94%", "motion": "bends BO₃ groups"}, {"frequency_cm-1": 616, "symmetry": "B2g", "relative_intensity": null, "raman_active": true, "kinetic_energy": "O 92%", "motion": "bends BO₃ groups"}, {"frequency_cm-1": 618, "symmetry": "B1u (∥ c)", "relative_intensity": 0, "raman_active": false, "kinetic_energy": "O 88%", "motion": "bends BO₃ groups"}, {"frequency_cm-1": 642, "symmetry": "B1u (∥ c)", "relative_intensity": 0, "raman_active": false, "kinetic_energy": "O 92%", "motion": "bends BO₃ groups"}, {"frequency_cm-1": 651, "symmetry": "B3u (∥ a)", "relative_intensity": 0, "raman_active": false, "kinetic_energy": "O 93%", "motion": "bends BO₃ groups"}, {"frequency_cm-1": 652, "symmetry": "Ag", "relative_intensity": null, "raman_active": true, "kinetic_energy": "O 87%", "motion": "bends BO₃ groups"}, {"frequency_cm-1": 672, "symmetry": "B2g", "relative_intensity": null, "raman_active": true, "kinetic_energy": "O 86%", "motion": "bends BO₃ groups"}, {"frequency_cm-1": 740, "symmetry": "Au", "relative_intensity": null, "raman_active": false, "kinetic_energy": "B 80%, O 20%", "motion": "bends BO₃ groups"}, {"frequency_cm-1": 741, "symmetry": "B2u (∥ b)", "relative_intensity": 14, "raman_active": false, "kinetic_energy": "B 79%, O 21%", "motion": "bends BO₃ groups"}, {"frequency_cm-1": 741, "symmetry": "B1g", "relative_intensity": null, "raman_active": true, "kinetic_energy": "B 79%, O 21%", "motion": "bends BO₃ groups"}, {"frequency_cm-1": 741, "symmetry": "B3g", "relative_intensity": null, "raman_active": true, "kinetic_energy": "B 79%, O 21%", "motion": "bends BO₃ groups"}, {"frequency_cm-1": 915, "symmetry": "B2g", "relative_intensity": null, "raman_active": true, "kinetic_energy": "O 99%", "motion": "stretches B–O symmetrically"}, {"frequency_cm-1": 917, "symmetry": "B1u (∥ c)", "relative_intensity": 0, "raman_active": false, "kinetic_energy": "O 99%", "motion": "stretches B–O symmetrically"}, {"frequency_cm-1": 919, "symmetry": "B3u (∥ a)", "relative_intensity": 0, "raman_active": false, "kinetic_energy": "O 99%", "motion": "stretches B–O symmetrically"}, {"frequency_cm-1": 926, "symmetry": "Ag", "relative_intensity": null, "raman_active": true, "kinetic_energy": "O 100%", "motion": "stretches B–O symmetrically"}, {"frequency_cm-1": 1194, "symmetry": "Ag", "relative_intensity": null, "raman_active": true, "kinetic_energy": "B 77%, O 22%", "motion": "stretches B–O antisymmetrically"}, {"frequency_cm-1": 1199, "symmetry": "B1u (∥ c)", "relative_intensity": 100, "raman_active": false, "kinetic_energy": "B 77%, O 23%", "motion": "stretches B–O antisymmetrically"}, {"frequency_cm-1": 1204, "symmetry": "B3u (∥ a)", "relative_intensity": 77, "raman_active": false, "kinetic_energy": "B 74%, O 25%", "motion": "stretches B–O antisymmetrically"}, {"frequency_cm-1": 1260, "symmetry": "Ag", "relative_intensity": null, "raman_active": true, "kinetic_energy": "B 75%, O 25%", "motion": "stretches B–O antisymmetrically"}, {"frequency_cm-1": 1290, "symmetry": "B2g", "relative_intensity": null, "raman_active": true, "kinetic_energy": "B 70%, O 30%", "motion": "stretches B–O antisymmetrically"}, {"frequency_cm-1": 1297, "symmetry": "B2g", "relative_intensity": null, "raman_active": true, "kinetic_energy": "B 74%, O 25%", "motion": "stretches B–O antisymmetrically"}, {"frequency_cm-1": 1306, "symmetry": "B1u (∥ c)", "relative_intensity": 25, "raman_active": false, "kinetic_energy": "B 71%, O 28%", "motion": "stretches B–O antisymmetrically"}, {"frequency_cm-1": 1344, "symmetry": "B3u (∥ a)", "relative_intensity": 21, "raman_active": false, "kinetic_energy": "B 72%, O 27%", "motion": "stretches B–O antisymmetrically"}]}, "ground_state": {"method": "r²SCAN", "program": "dft", "energy_above_hull_meV_per_atom": 60, "magnetic_order": "none"}, "notes_on_the_results": {"notes": ["The Born charges, as means over directions and each element's atoms, are 2.19 for Mg, 3.54 for Y, 1.98 for B and −1.93 for O. A line's dipole needn't follow from the mean Born charges, since their principal values run from 0.50 to 3.16 for B and from −2.76 to −1.22 for O."]}, "run_times": {"this_property": ["r²SCAN DFPT Γ-point phonons, permittivity and Born charges with their ground state (28 atoms, 32 k-points, further k-points of its own for the field's response): 91 s on 16 vCPUs (Intel Xeon)."]}}